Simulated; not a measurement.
{"property": "local vibrational modes of a defect", "host": "hexagonal La₂O₃", "formula": "La2O3", "defect": "a vacancy of O paired with an interstitial H", "symbol": "v_O–H_i", "charge": "+1", "space_group_of_the_host": "P-3m1", "series": ["Local modes of an interstitial H paired with another defect, in hexagonal La₂O₃", "Local modes of v_O–H_i in hexagonal La₂O₃, by charge", "Local modes of v_O–H_i(+1) across hosts"], "method": "Every value is calculated by DFT, and not measured, in the plane-wave PAW program VASP 6.6.1, and is in the meta-GGA r²SCAN unless it's under another method's name. The cell has 120 sites, on the lattice of r²SCAN in our DFT code, with one mean-value k-point, a cutoff of 500 eV and the PAW files H_GW, La_GW and O_GW_new. Its charge has a uniform background, and its forces no correction for that. Each run began with a rough one in PBEsol, from neutral atoms, whose mismatch in charge can set off a BRMIX warning there. The form and spin that it starts from were the lowest at this charge in HSE06, in a search of many sites, shapes and spins in our DFT code, on an earlier build, in which this charge is stable for some Fermi levels. That leaves out states whose carrier spreads into the host's bands. Such a search misses a lower form in about 4% of cases. r²SCAN relaxed that start, and moved the light atom (H#1) by ±0.02 Å along three axes. The other force constants began as the perfect supercell's in r²SCAN, with guessed springs for new bonds. Those that a local mode needs were then calculated, by further moves along it, until at least 95% of it lay along calculated moves. That analysis is by our own code. To compare methods, r²SCAN, the screened hybrid HSE06 and the GGAs PBEsol and RPBE were each set to relax the defect in a cell of 70 sites with one k-point, and to move it there along the highest of those modes, up to three (only the highest of a degenerate set), allowing for a small change in their shape. All keep that one lattice. Each method's own would change its values. There is no dispersion term, spin–orbit coupling, temperature or zero-point expansion of the lattice.", "lab_check": "For modes of H, r²SCAN passed a check against 43 measured lines, mostly stretches, in Si, Ge, III–V and II–VI compounds and oxides. Taking the anharmonic fundamental where one is given, it was 3.3% off on average and 12% at worst, and its changes between defects in one host were 15% off, with the right sign in all 61 that were over 3%. Ten of those stretches have only a harmonic value, which was 5% too high on average. With the same anharmonic shifts, HSE06 was about 4% off (mostly too high), PBEsol 6% (mostly too low) and RPBE 3%. Over both H and heavier atoms, 45 isotope shifts were 4.6% off. Most of the measured lines were read in abstracts, reviews and tables, and no mode in a gap of the host's bands was among them.", "known_error": "Most defects' modes in such crystals differ by under 3% between this cell and a smaller one. But among those for which the smaller was given up, as here, they differed by up to 15%, and no cell larger than this one was tried. Harder PAW files at 950 eV changed 115 defects' modes by 0.5% on average and 7% at most. Moving every atom changed three defects' by at most 0.2%. A mode near a band's edge can count as local in one cell and not in another, and one can be missed if it's weakly localised, above all in a gap, or if it lies mostly on a displaced neighbour. Under 1,000 cm⁻¹ HSE06's values, which come from its forces, are now and then rough. ", "definitions": "A local mode here lies outside the perfect crystal's phonon bands (over 1% above their top, or in a gap and 2.5% clear of them), and has at least 30% of its kinetic energy on the light atoms and their neighbours. The defect's other atoms may have modes of their own, which are given apart, and only where they were calculated and lie over 2% above the bands. The point group is that of the atoms within about 3 Å of the defect, to 0.05 Å. Modes that it makes degenerate are given as one, at their mean, since the cell's shape and its k-points can split them, and can lower the point group too. Wavenumbers are harmonic unless they're called anharmonic, and are for each element's commonest isotope. Whether a mode shows in infrared absorption or Raman scattering isn't calculated. A light atom's force constants and own wavenumbers are with every other atom held, along its three principal axes, and aren't lines of a spectrum. Its quartiles are those of the wavenumbers among which its kinetic energy along that axis is shared once all atoms move. Inside the host's bands these are rough, since they rest mostly on the perfect crystal's force constants, and are no sharp lines. A small v is a vacancy.", "notes": ["In the search the H simply filled the vacancy's site, so this is substitutional H.", "In its shape's description a list of an atom's neighbours stops at twelve, so more can lie within its range of lengths.", "A smaller cell, of 70 sites, was tried first and given up. A light atom's bond came out 0.3% off the search's."], "structure_in_r²SCAN": {"shape": "One H lies on a 6-fold site of O, with 6 La at 2.82 Å and 6 O at 3.06 to 3.07 Å.", "point_group": "D3d", "atoms_Å": {"H#1": "0.000 0.000 0.000", "La#2": "0.000 2.357 1.539", "La#3": "0.000 -2.357 -1.541", "La#4": "2.043 -1.182 1.537", "La#5": "-2.042 -1.182 1.536", "La#6": "2.043 1.181 -1.538", "La#7": "-2.043 1.182 -1.538", "O#8": "-1.921 1.107 2.110", "O#9": "1.921 1.107 2.110", "O#10": "-1.921 -1.107 -2.111", "O#11": "1.921 -1.108 -2.112", "O#12": "0.000 -2.223 2.110", "O#13": "0.000 2.223 -2.111"}, "largest_force_left_eV/Å": 0.008}, "electrons_in_r²SCAN": {"net_spin_μB": 0, "least_gap_within_one_spin_at_the_k_point_eV": 4.29, "energies_of_other_net_spins_above_it_unrelaxed_with_70_sites_and_one_k_point_eV": {"2 μB": 4.35}}, "top_of_the_host's_phonon_bands_in_r²SCAN": "552 cm⁻¹, from the force constants of a perfect cell of 120 sites. Those lack the long-range field of the longest longitudinal optical waves, which may lie higher, or in a gap. Without that field a gap among the optical bands can also close, and a mode in it then isn't listed.", "local_modes": [{"r²SCAN_wavenumber_cm⁻¹": 789, "degeneracy": 1, "lies": "43% above the host's phonon bands", "shares_of_its_kinetic_energy": {"H#1": 0.95}, "moves_for_a_longest_of_1": {"H#1": "0.00 0.02 1.00"}, "changes_of_bonds_with_those_moves": {"H#1–La#2": -0.56, "H#1–La#5": -0.53, "H#1–La#4": -0.54, "H#1–La#3": 0.56, "H#1–La#7": 0.54, "H#1–La#6": 0.53, "H#1–O#8": -0.71, "H#1–O#9": -0.71, "H#1–O#10": 0.71, "H#1–O#11": 0.71, "H#1–O#12": -0.69, "H#1–O#13": 0.69}, "direction_of_H#1's_move": "1° from the c axis", "isotopes_in_r²SCAN": [{"change": "D in place of H at H#1", "wavenumber_cm⁻¹": 579, "shift_cm⁻¹": -209.6, "ratio_of_H's_to_D's": 1.362}], "by_method_with_70_sites_and_one_k_point_cm⁻¹": {"r²SCAN": 790, "HSE06": 776, "PBEsol": 725, "RPBE": 762}, "methods'_range_as_%_of_their_mean": 8.5}, {"r²SCAN_wavenumber_cm⁻¹": 720, "degeneracy": 2, "split_in_this_cell_into_cm⁻¹": [722, 718], "lies": "30% above the host's phonon bands", "shares_of_its_kinetic_energy": {"H#1": 0.88}, "isotopes_in_r²SCAN": [{"change": "D in place of H at H#1", "no_value": "It then mixes with other modes, or no longer counts as local."}], "by_method_with_70_sites_and_one_k_point_cm⁻¹": {"r²SCAN": 723, "HSE06": 734, "PBEsol": 676, "RPBE": 716}, "methods'_range_as_%_of_their_mean": 8.1}], "light_atoms_in_r²SCAN": [{"atom": "H#1", "neighbours_Å": {"La#2": 2.815, "La#5": 2.816, "La#4": 2.816, "La#3": 2.816, "La#7": 2.817, "La#6": 2.817, "O#8": 3.06, "O#9": 3.061, "O#10": 3.062, "O#11": 3.062, "O#12": 3.065, "O#13": 3.066}, "principal_axes": [{"axis": "0.00 0.02 1.00", "force_constant_eV/Å²": 2.23, "own_wavenumber_cm⁻¹": 776, "quartiles_cm⁻¹": [790, 790, 790]}, {"axis": "-0.30 0.95 -0.02", "force_constant_eV/Å²": 1.8, "own_wavenumber_cm⁻¹": 697, "quartiles_cm⁻¹": [720, 720, 720]}, {"axis": "0.95 0.30 -0.01", "force_constant_eV/Å²": 1.78, "own_wavenumber_cm⁻¹": 692, "quartiles_cm⁻¹": [720, 720, 720]}], "harmonic_zero_point_energy_saved_by_D_meV": 39}], "bonds_by_method_with_70_sites_and_one_k_point_Å": {"mean from H#1 to La#2, La#5, La#4, La#3, La#7 and La#6": {"r²SCAN": 2.811, "HSE06": 2.82, "PBEsol": 2.821, "RPBE": 2.803}}, "host_crystal": {"primitive_cell_Å": ["3.9352 0.0000 0.0000", "-1.9676 3.4080 0.0000", "0.0000 0.0000 6.1270"], "supercell_matrices": {"120 sites": [[2, 4, 0], [2, -2, 0], [-1, -2, -2]], "70 sites": [[2, -1, 0], [-1, -3, -1], [1, 3, -1]]}}, "run_times": ["r²SCAN relaxation, force constants and local modes, in VASP, in the small cell (70 atoms): 3,517 s on 16 vCPUs (AMD EPYC).", "r²SCAN relaxation, force constants and local modes, in VASP, in the main cell (120 atoms): 13,917 s on 16 vCPUs (AMD EPYC).", "r²SCAN relaxation and displacements, in VASP, in the small cell (70 atoms): 1,394 s on 16 vCPUs (AMD EPYC).", "HSE06 relaxation and displacements, in VASP, in the small cell (70 atoms): 2,993 s on 32 vCPUs (AMD EPYC).", "PBEsol relaxation and displacements, in VASP, in the small cell (70 atoms): 796 s on 16 vCPUs (AMD EPYC).", "RPBE relaxation and displacements, in VASP, in the small cell (70 atoms): 915 s on 16 vCPUs (Intel Xeon).", "r²SCAN single point at another spin, in VASP, in the small cell (70 atoms): 1,075 s on 16 vCPUs (AMD EPYC)."]}